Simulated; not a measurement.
{"material": "Fm-3m BaS(100) on Fm-3m PbTe(100)", "family": "junctions of semiconductors and insulators", "design": {"substrate": "PbTe", "film": "BaS", "fit": 1}, "method": "One abrupt interface between two stoichiometric slabs in vacuum, at 0 K, with the film strained to the substrate. Indices are on the axes of each space group's standard setting. Each crystal was relaxed beforehand in r²SCAN+rVV10 in VASP. The learned potential PET-MAD ranked its faces and endings, and with D3 chose the arrangement, and but for magnetic metals and some other magnets set the film's thinning and inner displacements and each slab's far face, which DFT holds as they are. r²SCAN+rVV10 in our DFT code (PAW, 480 eV, dipole correction) relaxed up to 6 Å on each side of the interface, and the same atoms of each slab alone, for up to three pairs of endings. The values are those of the pair with the highest work of separation less the cost of its two cuts, which is the potential's less what the bare slabs gain in DFT. Band edges are those of the unstrained bulk crystals in HSE06, plus any spin–orbit shift, lined up by the atoms' potentials in each slab's middle, and followed to the interface along any field there. The spin–orbit shifts of PbTe are HSE06's own, on that build. They're how far the whole zone's edges move, against the mean potential, when the coupling is turned on. The spin–orbit shifts of BaS are from r²SCAN in VASP.", "check_against_measurements": {"summary": "The valence offsets were compared with published measurements on 103 pairs, whatever face was measured, and the conduction offsets on 40, many of them derived from measured gaps. They were 0.91 and 0.93 eV off (root mean square). Half of the valence offsets were within 0.38 eV, but 19 missed by over 1 eV, and the worst by 3.9 eV. Sorted afterwards, those with a face that is said to be made neutral by a partly filled plane, or with a warning of a field, did no better than predicting no change, and those with a gap of over 6 eV were about 1.2 eV off. The work and the dipole are unchecked. About a fifth of the library was added after this comparison: most of its magnets, ordered alloys and semimetals, every crystal of over 24 atoms, and those with Pr, Nd or a noble gas.", "properties": {"valence offset": {"bar": "missed, with a mean error in a change of 0.92 eV, against a bar of 0.35 and 1.76 for predicting no change", "least_change_taken_as_resolved": "0.95 eV"}, "conduction offset": {"bar": "missed, with a mean error in a change of 0.70 eV, against a bar of 0.35 and 1.42 for predicting no change", "least_change_taken_as_resolved": "0.95 eV"}}}, "known_limit": "Our DFT code often warns that a k-mesh, which is shifted off Γ, lacks the crystal's symmetry. For 107 bulk crystals with that warning, the HSE06 gaps were within 0.1 eV of VASP's. Its effect on the slabs is untested.", "warnings": ["Nothing tests how far the two crystals would react in time, or whether this interface could be grown. Other faces, endings or oxygen contents can give very different values."], "caution": "Some of these results are doubtful; see the notes after them.", "substrate": {"formula": "PbTe", "space_group": "Fm-3m", "lattice_lengths_A": [6.508, 6.508, 6.508], "face": "(100)", "cells_in_the_ending": 1, "outer_planes_before_relaxing": "PbTe, PbTe at 3.3 Å", "on_the_relaxed_bare_face": "each element's outermost atom lies at a depth of 0.0 Å for Te and 0.2 Å for Pb", "hse06_gap_eV": 0.2, "r2scan_rvv10_gap_without_spin_orbit_coupling_eV": 1.03, "spin_orbit_coupling_included": true, "bare_ionisation_energy_eV": 4.72, "bare_electron_affinity_eV": 4.52}, "film": {"formula": "BaS", "space_group": "Fm-3m", "lattice_lengths_A": [6.388, 6.388, 6.388], "face": "(100)", "cells_in_the_ending": 1, "outer_planes_before_relaxing": "BaS, BaS at 3.2 Å", "on_the_relaxed_bare_face": "each element's outermost atom lies at a depth of 0.0 Å for Ba and 0.0 Å for S", "note": "The lattice lengths are the unstrained crystal's, and the bare levels the strained film's.", "hse06_gap_eV": 3.07, "r2scan_rvv10_gap_without_spin_orbit_coupling_eV": 2.5, "spin_orbit_coupling_included": true, "bare_ionisation_energy_eV": 5.06, "bare_electron_affinity_eV": 2.0}, "fit": "1 cell of BaS(100) on 1 of PbTe(100), with [01-1] along [011], in 21.2 Å² and 26 atoms; the film is strained by +1.9% and +1.9% in the plane and −0.4% along its normal", "values": {"valence_offset_eV": -1.9, "conduction_offset_eV": 0.96, "work_of_separation_J_per_m2": 0.7, "shortest_distance_across_A": 3.14, "interface_dipole_eV": -1.56, "alignment": "straddling (type I), with the lower conduction edge in PbTe and the higher valence edge in PbTe"}, "standard_errors": {}, "definitions": {"valence_offset_eV": "The film's valence edge less the substrate's.", "conduction_offset_eV": "The film's conduction edge less the substrate's.", "work_of_separation_J_per_m2": "The energy to part the interface into two relaxed slabs, with the film still strained.", "shortest_distance_across_A": "The shortest distance between an atom of the substrate and one of the film.", "interface_dipole_eV": "How far joining raises the film's levels against the substrate's, from where a common vacuum level puts them."}, "search": ["the learned potential PET-MAD, with D3's dispersion, relaxed 32 placings, and has a work of separation of 0.70 J/m² for this one", "PbTe ends, before relaxing and in one cell of its face, in PbTe, PbTe at 3.3 Å", "BaS ends, before relaxing and in one cell of its face, in BaS, BaS at 3.2 Å"], "other_endings": [], "bonding": "shortest distance across 3.14 Å (S–Pb, the film's atom first); contacts within 1.17 times their covalent radii and 0.7 Å of both atoms' shortest: Ba–Te 4.7 per nm² at 3.38 Å", "structure": {"cell_A": [[4.602, 0.0, 0.0], [0.0, 4.602, 0.0], [0.0, 0.0, 51.84]], "symbols": "Pb Te Pb Te Pb Te Pb Te Pb Te Pb Te Pb Te Ba S Ba S Ba S Ba S Ba S Ba S", "substrate_atoms": 14, "positions_from_the_learned_potential_A": [[4.6, 0.01, 6.77], [2.3, 2.3, 6.62], [2.3, 2.3, 9.74], [4.6, 4.6, 9.84], [0.0, 0.0, 13.13], [2.3, 2.3, 13.13], [2.3, 2.3, 16.39], [0.0, 0.0, 16.39], [0.0, 0.0, 19.64], [2.3, 2.3, 19.64], [2.3, 2.29, 22.86], [4.59, 4.59, 22.93], [4.56, 4.58, 26.29], [2.29, 2.28, 26.06], [4.55, 4.56, 45.22], [2.24, 2.27, 45.22], [2.25, 2.27, 42.11], [4.54, 4.57, 42.11], [4.54, 4.57, 38.92], [2.24, 2.26, 38.92], [2.24, 2.26, 35.74], [4.54, 4.57, 35.74], [4.55, 4.57, 32.57], [2.24, 2.27, 32.56], [2.24, 2.27, 29.43], [4.54, 4.57, 29.35]], "relaxed_positions_A": [[4.6, 0.01, 6.77], [2.3, 2.3, 6.62], [2.3, 2.3, 9.74], [4.6, 4.6, 9.84], [0.0, 0.0, 13.13], [2.3, 2.3, 13.13], [2.3, 2.3, 16.39], [0.0, 0.0, 16.39], [0.0, 0.0, 19.64], [2.3, 2.3, 19.64], [2.29, 2.3, 22.85], [4.59, 4.6, 22.92], [4.57, 4.59, 26.24], [2.29, 2.29, 26.04], [4.55, 4.57, 45.22], [2.25, 2.27, 45.23], [2.25, 2.28, 42.12], [4.55, 4.58, 42.12], [4.55, 4.57, 38.93], [2.25, 2.27, 38.93], [2.25, 2.27, 35.75], [4.55, 4.57, 35.75], [4.55, 4.58, 32.56], [2.25, 2.28, 32.58], [2.26, 2.28, 29.42], [4.56, 4.58, 29.38]], "largest_force_eV_per_A": 0.023}, "notes_on_the_results": {"warnings": ["Spin–orbit coupling may close or invert PbTe's gap, so its edges may be out by a few tenths of an eV.", "The comparison with measurements had no search of the whole zone, and took every spin–orbit shift from r²SCAN, so it doesn't test how the edges of PbTe are found here."]}, "run_times": ["structure search with the learned potential PET-MAD and D3 (26 atoms): 77 s on 16 vCPUs (AMD EPYC).", "r²SCAN+rVV10 potentials and edges of a bulk crystal in our DFT code, 2 runs (2 atoms): 5 to 8 s each on 16 vCPUs (AMD EPYC, Intel Xeon).", "HSE06 band edges of a bulk crystal in our DFT code, 2 runs (2 atoms): 7 to 8 s each on 16 vCPUs (AMD EPYC).", "r²SCAN+rVV10 relaxation of a slab in our DFT code, 3 runs (12 to 26 atoms): 24 to 79 s each on 16 vCPUs (AMD EPYC, Intel Xeon).", "r²SCAN+rVV10 single point of a slab in our DFT code, 3 runs (12 to 26 atoms): 9 to 59 s each on 16 vCPUs (AMD EPYC).", "HSE06 band edges of PbTe, at listed points and over the zone, in our DFT code (2 atoms): 8 s on 16 vCPUs (AMD EPYC).", "HSE06 band edges of PbTe over the zone, without and with spin–orbit coupling, each started from r²SCAN, in our DFT code (2 atoms): 23 s on 16 vCPUs (Intel Xeon).", "HSE06 band edges of BaS, at listed points and over the zone, in our DFT code (2 atoms): 6 s on 16 vCPUs (AMD EPYC)."]}